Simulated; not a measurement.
{"material": "amorphous Si₃₆Al₃₁La₂₅Ta₈ oxynitride with 18% N", "family": "silicate, aluminate and oxynitride glasses", "design": {"Al": 31, "Mg": 0, "Sr": 0, "La": 25, "Y": 0, "Sc": 0, "Ta": 8, "Ti": 0, "nitrogen": 18}, "nominal_atomic_percent": {"Si": 13.77, "Al": 11.86, "La": 9.56, "Ta": 3.06, "O": 50.64, "N": 11.12}, "method": "One small cell of this glass, which a learned potential quenched from the melt. r²SCAN in the DFT code relaxed the atoms without spin, in a cell whose volume the potential had set, and HSE06 was run on the result. A gap lies between a cell's highest filled and lowest empty levels at Γ, so tail and defect states count. The formation energy is from the elements' crystals and O₂ and N₂ molecules, with no correction. The quench is many orders of magnitude faster than any real melt's, and the glass has no hydrogen or pores, so a deposited film may be denser or lighter. This composition may crystallise, unmix or lose nitrogen when it is really melted.", "check_against_measurements": "None of these values has been checked against measurements.", "atoms_in_the_cell": {"Al": 10, "La": 8, "N": 8, "O": 40, "Si": 10, "Ta": 2}, "shows_crystalline_order": false, "formation_energy_ev_per_atom": -2.914, "r2scan_gap_ev": 3.813, "hse06_gap_ev": 4.829, "relaxation": {"converged": true, "steps": 8, "energy_change_ev": -0.152, "largest_force_left_ev_per_angstrom": 0.033}, "structure_from_the_learned_potential": {"cubic_cell_side_angstrom": 10.213, "positions_angstrom": {"Al": [[4.15, 0.131, 1.722], [6.404, 2.061, 2.151], [5.91, 4.933, 1.067], [8.008, 3.389, 9.959], [1.226, 5.787, 5.652], [4.657, 5.287, 8.54], [6.154, 4.591, 4.053], [5.451, 0.771, 4.62], [0.295, 8.218, 5.477], [5.273, 7.825, 0.094]], "La": [[9.408, 3.732, 3.891], [1.073, 1.875, 0.213], [8.704, 8.953, 8.39], [6.755, 8.109, 3.294], [3.162, 2.605, 6.53], [3.689, 7.895, 6.488], [0.527, 8.085, 2.426], [1.113, 5.815, 8.942]], "N": [[2.902, 0.131, 7.568], [3.783, 1.072, 0.114], [9.296, 1.354, 3.514], [6.025, 3.073, 0.619], [0.034, 9.869, 6.45], [5.508, 1.083, 8.578], [7.679, 2.75, 8.185], [0.923, 2.038, 7.812]], "O": [[2.226, 4.033, 0.117], [6.979, 10.178, 4.514], [7.636, 0.365, 6.959], [1.162, 7.235, 6.752], [3.18, 5.839, 7.823], [0.742, 3.707, 2.178], [2.423, 1.359, 4.826], [0.231, 6.572, 4.429], [5.662, 1.855, 6.033], [5.009, 1.248, 2.909], [7.611, 5.149, 0.38], [7.013, 3.231, 3.328], [2.607, 10.086, 2.532], [7.034, 7.752, 10.142], [9.068, 2.366, 5.794], [4.472, 8.713, 9.01], [9.904, 10.089, 1.313], [4.953, 6.019, 10.19], [5.873, 7.466, 5.415], [9.21, 8.84, 4.318], [1.934, 4.177, 4.985], [2.981, 6.35, 4.839], [4.968, 8.76, 1.558], [8.545, 7.098, 1.982], [5.949, 5.666, 2.657], [4.209, 9.715, 4.712], [0.599, 9.935, 9.052], [1.374, 6.23, 1.22], [3.141, 4.775, 2.584], [4.477, 3.524, 8.69], [7.28, 0.535, 1.82], [0.157, 4.721, 6.75], [5.918, 5.917, 7.516], [8.863, 2.285, 0.927], [9.441, 7.034, 9.693], [7.271, 5.286, 5.23], [4.568, 4.148, 4.706], [8.116, 7.336, 6.883], [1.763, 8.854, 4.593], [9.69, 3.937, 9.318]], "Si": [[2.675, 10.135, 4.18], [1.858, 4.708, 1.557], [8.2, 6.709, 0.453], [8.855, 0.932, 1.934], [4.072, 0.101, 8.819], [6.641, 1.594, 7.403], [1.16, 0.302, 7.624], [3.215, 4.881, 4.2], [4.958, 2.299, 9.703], [6.858, 6.488, 6.311]], "Ta": [[9.593, 3.144, 7.493], [8.816, 0.398, 5.139]]}}, "structure_relaxed_by_dft": {"cubic_cell_side_angstrom": 10.213, "positions_angstrom": {"Al": [[4.11, 0.148, 1.717], [6.375, 2.072, 2.17], [5.923, 4.937, 1.07], [8.012, 3.37, 9.934], [1.254, 5.807, 5.632], [4.665, 5.277, 8.537], [6.174, 4.599, 4.071], [5.415, 0.771, 4.614], [0.264, 8.214, 5.519], [5.268, 7.827, 0.106]], "La": [[9.437, 3.708, 3.888], [1.037, 1.928, 0.203], [8.707, 9.001, 8.443], [6.776, 8.143, 3.282], [3.181, 2.597, 6.53], [3.712, 7.854, 6.487], [0.532, 8.078, 2.449], [1.089, 5.821, 8.935]], "N": [[2.912, 0.118, 7.552], [3.767, 1.077, 0.096], [9.308, 1.322, 3.484], [6.007, 3.077, 0.629], [0.022, 9.86, 6.485], [5.517, 1.076, 8.581], [7.697, 2.728, 8.173], [0.945, 2.043, 7.798]], "O": [[2.24, 4.048, 0.107], [6.968, 0.023, 4.454], [7.602, 0.333, 6.917], [1.206, 7.236, 6.767], [3.181, 5.83, 7.836], [0.742, 3.772, 2.163], [2.464, 1.355, 4.813], [0.224, 6.599, 4.455], [5.626, 1.836, 6.042], [4.965, 1.272, 2.908], [7.625, 5.14, 0.377], [7.014, 3.224, 3.344], [2.572, 10.088, 2.533], [7.031, 7.754, 0.023], [9.071, 2.325, 5.818], [4.488, 8.709, 8.998], [9.792, 10.003, 1.296], [4.959, 6.011, 10.187], [5.941, 7.475, 5.396], [9.146, 8.833, 4.347], [1.925, 4.194, 4.954], [2.979, 6.358, 4.816], [4.927, 8.778, 1.552], [8.561, 7.044, 2.035], [5.962, 5.668, 2.662], [4.209, 9.672, 4.68], [0.634, 9.973, 9.08], [1.436, 6.261, 1.201], [3.162, 4.766, 2.572], [4.476, 3.511, 8.678], [7.229, 0.549, 1.809], [0.164, 4.742, 6.736], [5.894, 5.948, 7.494], [8.86, 2.261, 0.915], [9.445, 7.049, 9.736], [7.306, 5.272, 5.252], [4.575, 4.189, 4.726], [8.153, 7.315, 6.923], [1.725, 8.872, 4.596], [9.705, 3.894, 9.313]], "Si": [[2.672, 10.117, 4.179], [1.886, 4.734, 1.538], [8.21, 6.707, 0.493], [8.81, 0.902, 1.91], [4.072, 0.098, 8.813], [6.651, 1.578, 7.393], [1.168, 0.297, 7.627], [3.219, 4.887, 4.185], [4.959, 2.297, 9.699], [6.899, 6.49, 6.319]], "Ta": [[9.622, 3.154, 7.472], [8.791, 0.402, 5.115]]}}, "run_times": ["a learned potential's quench at 7 K/ps in LAMMPS, 4 melts to a run, 4 runs (398 to 402 atoms): 3,553 to 3,667 s each on 4 vCPUs (AMD EPYC).", "a learned potential's quench of 6 small cells in LAMMPS (79 atoms): 178 s on 4 vCPUs (AMD EPYC).", "r²SCAN relaxation, 6 runs (78 to 79 atoms): 45 to 236 s each on 16 vCPUs (Intel Xeon).", "r²SCAN single point, 6 runs (78 to 79 atoms): 8 to 18 s each on 16 vCPUs (Intel Xeon).", "HSE06 single point, 6 runs (78 to 79 atoms): 18 to 43 s each on 16 vCPUs (Intel Xeon)."]}